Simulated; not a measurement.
{"material": "Pm-3m Ti₃AlC(100) on F-43m InAs(110)", "family": "metals on semiconductors and insulators", "design": {"substrate": "InAs", "film": "Ti3AlC", "fit": 1}, "method": "One abrupt interface between two stoichiometric slabs in vacuum, at 0 K, with the film strained to the substrate. Indices are on the axes of each space group's standard setting. Each crystal was relaxed beforehand in r²SCAN+rVV10 in VASP. The learned potential PET-MAD ranked its faces and endings, and with D3 chose the arrangement, and but for magnetic metals and some other magnets set the film's thinning and inner displacements and each slab's far face, which DFT holds as they are. r²SCAN+rVV10 in our DFT code (PAW, 480 eV, dipole correction) relaxed up to 6 Å on each side of the interface, and the same atoms of each slab alone, for up to three pairs of endings. The values are those of the pair with the highest work of separation less the cost of its two cuts, which is the potential's less what the bare slabs gain in DFT. Band edges are those of the unstrained bulk crystals in HSE06, plus any spin–orbit shift from r²SCAN in VASP, lined up by the atoms' potentials in each slab's middle, and followed to the interface along any field there.", "check_against_measurements": {"summary": "The barriers were compared with published measurements on 249 pairs, whatever face was measured and with a pair's two barriers related by its measured gap, and were 0.45 eV off for electrons and 0.53 for holes (root mean square), with the largest misses on wide gaps. Their differences between two substrates under one metal beat predicting none, though for electrons only narrowly without the gaps of over 5 eV, but those between two metals on one substrate didn't: they were 0.44 eV off against 0.38, though 70% of those measured at 0.2 eV or more had the right sign. The works were compared with those of 62 pairs, mostly from liquid drops on ceramics or glass and then raised by 28% (the median by which the solid metals' calculated surface energies exceed their liquids' measured surface tensions), and were 0.76 J/m² too high on average, most of all on nitrides, SiC and diamond, and their differences were worse than predicting none (1.04 against 0.54 J/m²). The dipole is unchecked. Where two metals' barriers were calculated to differ by 0.65 eV or more, the measured difference was typically a third of that, so a ranking of metals is the calculation's, and may not hold in real contacts. The 25 electron barriers that were calculated at 0.6 eV or less, with 1.5 eV or more for holes, were 0.5 eV too low on average. About a fifth of the library was added after this comparison: most of its magnets, ordered alloys and semimetals, every crystal of over 24 atoms, and those with Pr, Nd or a noble gas. Eleven electron barriers with those metals, seven of them Cr's, were then 0.77 eV off, or 0.43 without Cr on BN, which was 2.2 eV too low. Three more were stopped unfinished.", "properties": {"electron barrier": {"bar": "missed, with an error in a change of substrate of 0.63 eV, against a bar of 0.40 and 1.31 for predicting no change", "least_change_taken_as_resolved": "0.65 eV"}, "hole barrier": {"bar": "missed, with an error in a change of substrate of 0.80 eV, against a bar of 0.40 and 1.71 for predicting no change", "least_change_taken_as_resolved": "0.8 eV"}}, "failed": {"a barrier's change between two metals on one substrate": "an error of 0.44 eV, against a bar of 0.40 and 0.38 for predicting no change", "work of separation": "an error in a change of 1.04 J/m², against a bar of 0.45 and 0.54 for predicting no change"}}, "known_limit": "Against measurements of liquid metals on crystals with a gap, this method's works of separation did worse than predicting no change. They are those of ideal, clean faces, and can be many times the measured ones, above all on diamond, SiC and nitrides. Our DFT code often warns that a k-mesh, which is shifted off Γ, lacks the crystal's symmetry. For 107 bulk crystals with that warning, the HSE06 gaps were within 0.1 eV of VASP's. Its effect on the slabs is untested.", "warnings": ["Nothing tests how far the two crystals would react in time, or whether this interface could be grown. Other faces, endings or oxygen contents can give very different values."], "caution": "Some of these results are doubtful; see the notes after them.", "substrate": {"formula": "InAs", "space_group": "F-43m", "lattice_lengths_A": [6.088, 6.088, 6.088], "face": "(110)", "cells_in_the_ending": 1, "outer_planes_before_relaxing": "InAs, InAs at 2.2 Å", "on_the_relaxed_bare_face": "each element's outermost atom lies at a depth of 0.0 Å for As and 0.7 Å for In", "hse06_gap_eV": 0.29, "r2scan_rvv10_gap_without_spin_orbit_coupling_eV": 0.12, "spin_orbit_coupling_included": true, "bare_ionisation_energy_eV": 5.13, "bare_electron_affinity_eV": 4.84}, "film": {"formula": "Ti3AlC", "space_group": "Pm-3m", "lattice_lengths_A": [4.163, 4.163, 4.163], "face": "(100)", "cells_in_the_ending": 1, "outer_planes_before_relaxing": "Ti₂C, TiAl at 2.1 Å", "on_the_relaxed_bare_face": "each element's outermost atom lies at a depth of 0.0 Å for C, 0.3 Å for Ti and 2.2 Å for Al", "note": "The lattice lengths are the unstrained crystal's, and the bare levels the strained film's.", "bare_work_function_eV": 4.41}, "fit": "3 cells of Ti₃AlC(100) on 2 of InAs(110), with [010] along [1-10], in 52.4 Å² and 89 atoms; the film is strained by +3.4% and −2.5% in the plane and +0.0% along its normal", "values": {"electron_barrier_eV": -0.23, "hole_barrier_eV": 0.52, "work_of_separation_J_per_m2": 1.83, "shortest_distance_across_A": 2.43, "interface_dipole_eV": -0.2}, "standard_errors": {"electron_barrier_eV": 0.23, "hole_barrier_eV": 0.23, "interface_dipole_eV": 0.23}, "definitions": {"electron_barrier_eV": "The substrate's conduction edge less the Fermi level.", "hole_barrier_eV": "The Fermi level less the substrate's valence edge.", "work_of_separation_J_per_m2": "The energy to part the interface into two relaxed slabs, with the film still strained.", "shortest_distance_across_A": "The shortest distance between an atom of the substrate and one of the film.", "interface_dipole_eV": "How far joining raises the film's levels against the substrate's, from where a common vacuum level puts them.", "standard_errors": "Rough allowances for tied endings, a field in a slab, charge in r²SCAN's bands or a semimetal's gap on the k-mesh. They aren't statistical, and leave out the method's own error."}, "search": ["the learned potential PET-MAD, with D3's dispersion, relaxed 32 placings of 2 pairs of endings, and has a work of separation of 2.02 J/m² for this one", "InAs ends, before relaxing and in one cell of its face, in InAs, InAs at 2.2 Å", "Ti₃AlC ends, before relaxing and in one cell of its face, in Ti₂C, TiAl at 2.1 Å"], "other_endings": ["in the same DFT with Ti₃AlC ending in TiAl, Ti₂C at 2.1 Å, which ranks 0.13 J/m² behind: electron barrier −0.40 eV, hole barrier 0.69 eV, dipole −0.70 eV and work of separation 1.69 J/m², with a bare work function of 3.74 eV for Ti₃AlC and Ti–As nearest across (its joined cell's furthest atom, of As, moved 1.05 Å; less sure, for charge in r²SCAN's own bands and a negative barrier)"], "bonding": "shortest distance across 2.43 Å (C–In, the film's atom first); contacts within 1.17 times their covalent radii and 0.7 Å of both atoms' shortest: C–In 3.8 per nm² at 2.43–2.53 Å, Ti–As 15.3 per nm² at 2.50–2.75 Å, Ti–In 1.9 per nm² at 2.84 Å", "structure": {"cell_A": [[4.305, 0.0, 0.0], [0.0, 12.175, 0.0], [0.0, 0.0, 48.0]], "symbols": "In As In As In As In As In As In As In As In As In As In As In As In As In As In As In As In As In As In As In As In As In As In As Ti Al Ti Ti C Ti Al Ti Ti C Ti Al Ti Ti C Ti Al Ti Ti C Ti Al Ti Ti C Ti Al Ti Ti C Ti Al Ti Ti C Ti Al Ti Ti C Ti Al Ti Ti C", "substrate_atoms": 44, "positions_from_the_learned_potential_A": [[0.0, 0.43, 7.68], [2.16, 1.72, 6.95], [2.16, 3.03, 9.26], [0.01, 4.55, 9.38], [0.0, 0.02, 11.53], [2.16, 1.55, 11.47], [2.15, 3.04, 13.65], [0.0, 4.57, 13.65], [4.3, 6.09, 15.8], [2.15, 1.52, 15.8], [2.15, 3.04, 17.95], [4.3, 4.57, 17.95], [0.0, 0.0, 20.11], [2.15, 1.52, 20.11], [2.15, 3.04, 22.26], [0.0, 4.57, 22.26], [4.3, 0.1, 24.29], [2.15, 1.59, 24.46], [2.15, 3.19, 26.56], [4.3, 4.67, 26.78], [4.3, 12.0, 28.36], [2.15, 1.78, 28.92], [0.0, 6.52, 7.68], [2.16, 7.81, 6.95], [2.16, 9.12, 9.26], [0.01, 10.64, 9.38], [0.0, 6.11, 11.53], [2.16, 7.64, 11.47], [2.15, 9.13, 13.65], [0.0, 10.65, 13.65], [4.3, 12.18, 15.8], [2.15, 7.61, 15.8], [2.15, 9.13, 17.95], [4.3, 10.65, 17.95], [0.0, 6.09, 20.11], [2.15, 7.61, 20.11], [2.15, 9.13, 22.26], [0.0, 10.65, 22.26], [4.3, 5.99, 24.46], [2.15, 7.53, 24.4], [2.12, 8.95, 26.62], [4.28, 10.57, 26.25], [4.3, 7.09, 28.24], [2.15, 9.74, 29.32], [4.3, 3.67, 41.05], [2.16, 5.7, 40.97], [2.15, 3.66, 39.02], [0.0, 5.69, 39.05], [0.0, 3.66, 39.05], [0.0, 3.67, 36.97], [2.15, 5.7, 36.96], [2.15, 3.64, 34.92], [0.0, 5.69, 34.83], [4.3, 3.66, 34.91], [0.0, 3.52, 32.87], [2.15, 5.68, 32.87], [2.15, 3.67, 30.81], [4.3, 5.67, 31.09], [4.3, 3.71, 30.73], [4.3, 11.78, 41.05], [2.16, 1.64, 40.97], [2.15, 11.78, 39.02], [0.0, 1.63, 39.05], [0.0, 11.78, 39.05], [0.0, 11.78, 36.97], [2.15, 1.64, 36.96], [2.15, 11.79, 34.92], [0.0, 1.63, 34.97], [0.0, 11.79, 34.9], [0.0, 11.84, 32.85], [2.15, 1.64, 32.83], [2.15, 11.86, 30.74], [0.0, 1.69, 30.57], [0.0, 11.83, 30.76], [4.3, 7.72, 41.05], [2.16, 9.75, 40.97], [2.15, 7.72, 39.02], [0.0, 9.75, 39.05], [0.0, 7.72, 39.05], [0.0, 7.72, 36.97], [2.15, 9.76, 36.96], [2.15, 7.74, 34.91], [0.0, 9.76, 34.92], [4.3, 7.73, 34.91], [4.3, 7.82, 32.86], [2.15, 9.78, 32.82], [2.15, 7.67, 30.84], [0.0, 9.75, 30.73], [0.0, 7.67, 30.71]], "relaxed_positions_A": [[0.0, 0.43, 7.68], [2.16, 1.72, 6.95], [2.16, 3.03, 9.26], [0.01, 4.55, 9.38], [0.0, 0.02, 11.53], [2.16, 1.55, 11.47], [2.15, 3.04, 13.65], [0.0, 4.57, 13.65], [4.3, 6.09, 15.8], [2.15, 1.52, 15.8], [2.15, 3.04, 17.95], [4.3, 4.57, 17.95], [0.0, 0.0, 20.11], [2.15, 1.52, 20.11], [2.15, 3.04, 22.26], [0.0, 4.57, 22.26], [4.3, 0.06, 24.34], [2.15, 1.57, 24.44], [2.15, 3.19, 26.52], [4.3, 4.68, 26.8], [4.3, 12.12, 28.32], [2.15, 1.85, 28.91], [0.0, 6.52, 7.68], [2.16, 7.81, 6.95], [2.16, 9.12, 9.26], [0.01, 10.64, 9.38], [0.0, 6.11, 11.53], [2.16, 7.64, 11.47], [2.15, 9.13, 13.65], [0.0, 10.65, 13.65], [4.3, 12.18, 15.8], [2.15, 7.61, 15.8], [2.15, 9.13, 17.95], [4.3, 10.65, 17.95], [0.0, 6.09, 20.11], [2.15, 7.61, 20.11], [2.15, 9.13, 22.26], [0.0, 10.65, 22.26], [4.3, 6.0, 24.48], [2.15, 7.54, 24.38], [2.14, 8.86, 26.69], [4.3, 10.51, 26.31], [4.3, 7.13, 28.25], [2.15, 9.83, 29.37], [4.3, 3.68, 41.13], [2.15, 5.71, 41.04], [2.15, 3.68, 39.09], [0.0, 5.71, 39.12], [-0.0, 3.68, 39.12], [0.0, 3.68, 37.05], [2.15, 5.71, 37.04], [2.15, 3.65, 34.99], [-0.0, 5.71, 34.85], [4.3, 3.69, 34.97], [-0.0, 3.47, 32.9], [2.15, 5.7, 32.94], [2.15, 3.61, 30.78], [4.3, 5.7, 31.21], [4.3, 3.75, 30.8], [4.3, 11.8, 41.13], [2.15, 1.66, 41.04], [2.15, 11.8, 39.09], [0.0, 1.65, 39.12], [-0.0, 11.8, 39.12], [0.0, 11.8, 37.05], [2.15, 1.66, 37.04], [2.15, 11.8, 35.01], [-0.0, 1.65, 35.06], [-0.0, 11.8, 34.96], [-0.0, 11.88, 32.9], [2.15, 1.64, 32.92], [2.15, 11.95, 30.71], [-0.0, 1.73, 30.52], [-0.0, 11.87, 30.84], [4.3, 7.74, 41.13], [2.15, 9.77, 41.04], [2.15, 7.74, 39.09], [0.0, 9.77, 39.12], [-0.0, 7.74, 39.12], [0.0, 7.74, 37.05], [2.15, 9.77, 37.04], [2.15, 7.79, 34.96], [-0.0, 9.78, 35.01], [4.3, 7.74, 34.95], [4.3, 7.92, 32.85], [2.15, 9.81, 32.88], [2.15, 7.71, 30.91], [-0.0, 9.78, 30.73], [-0.0, 7.64, 30.63]], "largest_force_eV_per_A": 0.051}, "notes_on_the_results": {"warnings": ["r²SCAN all but closes InAs's gap, so its edges are less sure.", "The Fermi level has reached r²SCAN's own conduction band, whose carriers hold it back, so the barriers are less sure. The edges are read just behind the relaxed atoms.", "A negative barrier's size isn't reliable, since the edges were corrected after the charge had settled, and the k-mesh misses the band's extremum. It means that there is little or no barrier, and that the other is about the gap.", "The joined cell has rearranged, moving an atom of As in InAs by 2.3 Å, and another search could end elsewhere.", "The crystals have begun to react or mix, and the values include that. These atoms have lost at least half of their shortest bonds to their own crystal, and are bonded to the other: 1 In of InAs (from As to C)."]}, "run_times": ["structure search with the learned potential PET-MAD and D3 (89 atoms): 205 s on 16 vCPUs (AMD EPYC).", "r²SCAN+rVV10 potentials and edges of a bulk crystal in our DFT code (2 atoms): 4 s on 16 vCPUs (AMD EPYC).", "HSE06 band edges of a bulk crystal in our DFT code (2 atoms): 6 s on 16 vCPUs (AMD EPYC).", "r²SCAN+rVV10 relaxation of a slab in our DFT code, 5 runs (44 to 89 atoms): 43 to 307 s each on 16 vCPUs (AMD EPYC, Intel Xeon).", "r²SCAN+rVV10 single point of a slab in our DFT code, 5 runs (44 to 89 atoms): 22 to 221 s each on 16 vCPUs (AMD EPYC)."]}